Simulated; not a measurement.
{"material": "P-6m2 WN(0001) on P6₃/mmc InGaO₃(0001)", "family": "metals on semiconductors and insulators", "design": {"substrate": "InGaO3", "film": "WN", "fit": 1}, "method": "One abrupt interface between two stoichiometric slabs in vacuum, at 0 K, with the film strained to the substrate. Indices are on the axes of each space group's standard setting. Each crystal was relaxed beforehand in r²SCAN+rVV10 in VASP. The learned potential PET-MAD ranked its faces and endings, and with D3 chose the arrangement, and but for magnetic metals and some other magnets set the film's thinning and inner displacements and each slab's far face, which DFT holds as they are. r²SCAN+rVV10 in our DFT code (PAW, 480 eV, dipole correction) relaxed up to 6 Å on each side of the interface, and the same atoms of each slab alone, for up to three pairs of endings. The values are those of the pair with the highest work of separation less the cost of its two cuts, which is the potential's less what the bare slabs gain in DFT. Band edges are those of the unstrained bulk crystals in HSE06, plus any spin–orbit shift from r²SCAN in VASP, lined up by the atoms' potentials in each slab's middle, and followed to the interface along any field there.", "check_against_measurements": {"summary": "The barriers were compared with published measurements on 249 pairs, whatever face was measured and with a pair's two barriers related by its measured gap, and were 0.45 eV off for electrons and 0.53 for holes (root mean square), with the largest misses on wide gaps. Their differences between two substrates under one metal beat predicting none, though for electrons only narrowly without the gaps of over 5 eV, but those between two metals on one substrate didn't: they were 0.44 eV off against 0.38, though 70% of those measured at 0.2 eV or more had the right sign. The works were compared with those of 62 pairs, mostly from liquid drops on ceramics or glass and then raised by 28% (the median by which the solid metals' calculated surface energies exceed their liquids' measured surface tensions), and were 0.76 J/m² too high on average, most of all on nitrides, SiC and diamond, and their differences were worse than predicting none (1.04 against 0.54 J/m²). The dipole is unchecked. Where two metals' barriers were calculated to differ by 0.65 eV or more, the measured difference was typically a third of that, so a ranking of metals is the calculation's, and may not hold in real contacts. The 25 electron barriers that were calculated at 0.6 eV or less, with 1.5 eV or more for holes, were 0.5 eV too low on average. About a fifth of the library was added after this comparison: most of its magnets, ordered alloys and semimetals, every crystal of over 24 atoms, and those with Pr, Nd or a noble gas. Eleven electron barriers with those metals, seven of them Cr's, were then 0.77 eV off, or 0.43 without Cr on BN, which was 2.2 eV too low. Three more were stopped unfinished.", "properties": {"electron barrier": {"bar": "missed, with an error in a change of substrate of 0.63 eV, against a bar of 0.40 and 1.31 for predicting no change", "least_change_taken_as_resolved": "0.65 eV"}, "hole barrier": {"bar": "missed, with an error in a change of substrate of 0.80 eV, against a bar of 0.40 and 1.71 for predicting no change", "least_change_taken_as_resolved": "0.8 eV"}}, "failed": {"a barrier's change between two metals on one substrate": "an error of 0.44 eV, against a bar of 0.40 and 0.38 for predicting no change", "work of separation": "an error in a change of 1.04 J/m², against a bar of 0.45 and 0.54 for predicting no change"}}, "known_limit": "Against measurements of liquid metals on crystals with a gap, this method's works of separation did worse than predicting no change. They are those of ideal, clean faces, and can be many times the measured ones, above all on diamond, SiC and nitrides.", "warnings": ["Nothing tests how far the two crystals would react in time, or whether this interface could be grown. Other faces, endings or oxygen contents can give very different values."], "caution": "Some of these results are doubtful; see the notes after them.", "substrate": {"formula": "InGaO3", "space_group": "P6_3/mmc", "lattice_lengths_A": [3.322, 3.322, 12.027], "face": "(0001)", "cells_in_the_ending": 2, "outer_planes_before_relaxing": "GaO, O₂ at 2.0 Å", "on_the_relaxed_bare_face": "each element's outermost atom lies at a depth of 0.0 Å for O, 0.7 Å for Ga and 3.5 Å for In", "hse06_gap_eV": 3.3, "r2scan_rvv10_gap_without_spin_orbit_coupling_eV": 2.19, "spin_orbit_coupling_included": true, "bare_ionisation_energy_eV": 8.01, "bare_electron_affinity_eV": 4.71}, "film": {"formula": "WN", "space_group": "P-6m2", "lattice_lengths_A": [2.845, 2.845, 2.888], "face": "(0001)", "cells_in_the_ending": 1, "outer_planes_before_relaxing": "W, N at 1.4 Å, W at 2.9 Å", "on_the_relaxed_bare_face": "each element's outermost atom lies at a depth of 0.0 Å for W and 1.4 Å for N", "note": "The lattice lengths are the unstrained crystal's, and the bare levels the strained film's.", "bare_work_function_eV": 5.22}, "fit": "8 cells of WN(0001) on 6 of InGaO₃(0001), with [1-210] along [01-10], in 57.3 Å² and 154 atoms; the film is strained by +1.1% and +1.1% in the plane and −0.7% along its normal", "values": {"electron_barrier_eV": 0.17, "hole_barrier_eV": 3.13, "work_of_separation_J_per_m2": 3.29, "shortest_distance_across_A": 1.69, "interface_dipole_eV": 0.34}, "standard_errors": {"electron_barrier_eV": 0.2, "hole_barrier_eV": 0.2, "interface_dipole_eV": 0.2}, "definitions": {"electron_barrier_eV": "The substrate's conduction edge less the Fermi level.", "hole_barrier_eV": "The Fermi level less the substrate's valence edge.", "work_of_separation_J_per_m2": "The energy to part the interface into two relaxed slabs, with the film still strained.", "shortest_distance_across_A": "The shortest distance between an atom of the substrate and one of the film.", "interface_dipole_eV": "How far joining raises the film's levels against the substrate's, from where a common vacuum level puts them.", "standard_errors": "Rough allowances for tied endings, a field in a slab, charge in r²SCAN's bands or a semimetal's gap on the k-mesh. They aren't statistical, and leave out the method's own error."}, "search": ["the learned potential PET-MAD, with D3's dispersion, relaxed 32 placings of 2 pairs of endings, and has a work of separation of 2.99 J/m² for this one", "InGaO₃(0001) is made neutral by a partly filled outer plane, and ends, before relaxing and in 2 cells of its face, in GaO, O₂ at 2.0 Å", "WN ends, before relaxing and in one cell of its face, in W, N at 1.4 Å, W at 2.9 Å"], "other_endings": [], "bonding": "shortest distance across 1.69 Å (W–O, the film's atom first); contacts within 1.17 times their covalent radii and 0.7 Å of both atoms' shortest: W–O 12.2 per nm² at 1.69–2.08 Å, W–Ga 10.5 per nm² at 2.54–2.70 Å", "structure": {"cell_A": [[-4.982, -2.877, 0.0], [4.982, -8.63, 0.0], [0.0, 0.0, 44.8]], "symbols": "Ga O O O In In O O Ga O Ga O O O In In O O Ga O Ga O O O In In O O O Ga Ga O O O In In O O Ga O Ga O O O In In O O Ga O Ga O O O In In O O O Ga Ga O O O In In O O Ga O Ga O O O In In O O Ga O Ga O O O In In O O O Ga N W N W N W N W N W N W N W N W N W N W N W N W N W N W N W N W N W N W N W N W N W N W N W N W N W N W N W N W N W N W N W N W", "substrate_atoms": 90, "positions_from_the_learned_potential_A": [[0.37, -7.46, 7.99], [-0.4, -5.99, 7.29], [1.62, -4.82, 9.85], [0.04, -7.65, 9.77], [3.28, -5.78, 10.81], [0.03, -5.73, 10.97], [-0.01, -3.84, 11.97], [-1.65, -6.7, 11.9], [-0.0, -3.84, 13.89], [-1.66, -8.63, 13.89], [-1.66, -6.71, 13.89], [-0.0, -5.75, 13.89], [-0.0, -3.84, 15.85], [-1.66, -6.71, 15.85], [-1.66, -8.63, 16.9], [-0.0, -5.75, 16.9], [1.66, -4.79, 17.95], [-0.0, -7.67, 17.95], [1.66, -4.79, 19.9], [-1.66, -8.63, 19.9], [-0.0, -7.67, 19.9], [-0.0, -5.75, 19.9], [1.7, -4.69, 21.9], [-0.06, -7.77, 21.89], [3.26, -5.75, 22.96], [0.03, -5.81, 22.71], [-0.16, -4.11, 23.98], [-1.59, -6.43, 24.18], [2.38, -5.4, 26.61], [-0.89, -5.1, 25.46], [-1.29, -4.58, 7.99], [-2.06, -3.11, 7.29], [-0.04, -1.94, 9.85], [-1.62, -4.77, 9.77], [1.62, -2.9, 10.81], [-1.63, -2.86, 10.97], [3.31, -9.59, 11.97], [-3.31, -3.83, 11.9], [-1.66, -0.96, 13.89], [1.66, -2.88, 13.89], [-3.32, -3.84, 13.89], [-1.66, -2.88, 13.89], [-1.66, -0.96, 15.85], [-3.32, -3.84, 15.85], [1.66, -2.88, 16.9], [-1.66, -2.88, 16.9], [-0.0, -1.92, 17.95], [-1.66, -4.79, 17.95], [-0.0, -1.92, 19.9], [1.66, -2.88, 19.9], [-1.66, -4.79, 19.9], [-1.66, -2.88, 19.9], [0.11, -1.97, 21.9], [-1.71, -4.81, 21.84], [-3.32, -5.76, 23.1], [-1.62, -2.86, 22.76], [-1.63, -1.02, 23.9], [-3.25, -3.61, 23.96], [0.84, -2.53, 25.47], [-2.92, -3.16, 25.69], [-2.95, -1.71, 7.99], [1.26, -8.86, 7.29], [3.28, -7.69, 9.85], [1.7, -10.52, 9.77], [4.94, -8.65, 10.81], [1.69, -8.61, 10.97], [1.65, -6.72, 11.97], [0.01, -9.58, 11.9], [1.66, -6.71, 13.89], [0.0, 0.0, 13.89], [-0.0, -9.59, 13.89], [1.66, -8.63, 13.89], [1.66, -6.71, 15.85], [-0.0, -9.59, 15.85], [0.0, 0.0, 16.9], [1.66, -8.63, 16.9], [3.32, -7.67, 17.95], [1.66, -10.55, 17.95], [3.32, -7.67, 19.9], [0.0, 0.0, 19.9], [1.66, -10.55, 19.9], [1.66, -8.63, 19.9], [3.34, -7.63, 21.85], [1.61, -10.52, 21.85], [4.94, -8.65, 22.82], [1.72, -8.61, 22.96], [1.63, -6.7, 23.86], [-0.04, -9.59, 24.03], [2.4, -8.27, 26.66], [0.05, -9.92, 25.79], [-0.07, -1.09, 37.51], [0.76, -2.53, 36.4], [-0.07, -1.09, 34.85], [0.76, -2.53, 33.5], [-0.07, -1.1, 32.09], [0.78, -2.54, 30.59], [-0.06, -1.09, 29.3], [0.7, -2.48, 27.15], [-0.07, -9.72, 37.51], [-4.22, -2.53, 36.4], [-0.07, -9.72, 34.85], [-4.22, -2.53, 33.5], [-0.06, -9.72, 32.09], [-4.22, -2.53, 30.66], [-0.09, -9.72, 29.23], [-4.22, -2.59, 27.83], [-2.56, -2.53, 37.51], [-1.73, -3.97, 36.4], [-2.56, -2.53, 34.85], [-1.73, -3.97, 33.5], [-2.56, -2.53, 32.07], [-1.71, -3.99, 30.67], [-2.54, -2.56, 29.24], [-1.69, -3.99, 27.8], [2.42, -8.28, 37.51], [-1.73, -1.09, 36.4], [2.42, -8.28, 34.85], [-1.73, -1.09, 33.5], [2.42, -8.29, 32.09], [-1.72, -1.1, 30.64], [2.44, -8.27, 29.3], [-1.73, -1.11, 27.85], [2.42, -5.4, 37.51], [3.26, -6.85, 36.4], [2.42, -5.41, 34.85], [3.25, -6.85, 33.5], [2.42, -5.41, 32.09], [3.26, -6.83, 30.65], [2.42, -5.39, 29.27], [3.23, -6.83, 27.83], [-2.56, -5.4, 37.51], [-1.73, -6.85, 36.4], [-2.56, -5.41, 34.85], [-1.73, -6.85, 33.5], [-2.56, -5.41, 32.1], [-1.71, -6.83, 30.67], [-2.51, -5.42, 29.33], [-1.77, -6.85, 27.84], [-0.07, -6.84, 37.51], [0.76, -8.28, 36.4], [-0.07, -6.85, 34.85], [0.76, -8.28, 33.5], [-0.06, -6.85, 32.09], [0.76, -8.28, 30.65], [-0.08, -6.82, 29.2], [0.76, -8.28, 27.87], [-0.07, -3.97, 37.51], [0.76, -5.41, 36.4], [-0.07, -3.97, 34.85], [0.76, -5.41, 33.5], [-0.06, -3.97, 32.1], [0.76, -5.41, 30.66], [-0.07, -4.01, 29.33], [0.74, -5.36, 27.83]], "relaxed_positions_A": [[0.37, -7.46, 7.99], [-0.4, -5.99, 7.29], [1.62, -4.82, 9.85], [0.04, -7.65, 9.77], [3.28, -5.78, 10.81], [0.03, -5.73, 10.97], [-0.01, -3.84, 11.97], [-1.65, -6.7, 11.9], [0.0, -3.84, 13.89], [-1.66, -8.63, 13.89], [-1.66, -6.71, 13.89], [0.0, -5.75, 13.89], [0.0, -3.84, 15.85], [-1.66, -6.71, 15.85], [-1.66, -8.63, 16.9], [0.0, -5.75, 16.9], [1.66, -4.79, 17.95], [0.0, -7.67, 17.95], [1.66, -4.79, 19.9], [-1.66, -8.63, 19.9], [0.0, -7.67, 19.9], [0.0, -5.75, 19.9], [1.71, -4.7, 21.88], [-0.06, -7.77, 21.87], [3.27, -5.73, 22.99], [0.03, -5.82, 22.7], [-0.18, -4.12, 23.95], [-1.58, -6.47, 24.16], [2.37, -5.38, 26.61], [-0.87, -5.14, 25.45], [-1.29, -4.58, 7.99], [-2.06, -3.11, 7.29], [-0.04, -1.94, 9.85], [-1.62, -4.77, 9.77], [1.62, -2.9, 10.81], [-1.63, -2.86, 10.97], [3.31, -9.59, 11.97], [-3.31, -3.83, 11.9], [-1.66, -0.96, 13.89], [1.66, -2.88, 13.89], [-3.32, -3.84, 13.89], [-1.66, -2.88, 13.89], [-1.66, -0.96, 15.85], [-3.32, -3.84, 15.85], [1.66, -2.88, 16.9], [-1.66, -2.88, 16.9], [0.0, -1.92, 17.95], [-1.66, -4.79, 17.95], [0.0, -1.92, 19.9], [1.66, -2.88, 19.9], [-1.66, -4.79, 19.9], [-1.66, -2.88, 19.9], [0.11, -1.96, 21.89], [-1.72, -4.82, 21.82], [-3.33, -5.76, 23.12], [-1.63, -2.86, 22.73], [-1.64, -1.03, 23.89], [-3.25, -3.61, 23.92], [0.87, -2.53, 25.4], [-2.87, -3.1, 25.65], [-2.95, -1.71, 7.99], [1.26, -8.86, 7.29], [3.28, -7.69, 9.85], [1.7, -10.52, 9.77], [4.94, -8.65, 10.81], [1.69, -8.61, 10.97], [1.65, -6.72, 11.97], [0.01, -9.58, 11.9], [1.66, -6.71, 13.89], [0.0, 0.0, 13.89], [0.0, -9.59, 13.89], [1.66, -8.63, 13.89], [1.66, -6.71, 15.85], [0.0, -9.59, 15.85], [0.0, 0.0, 16.9], [1.66, -8.63, 16.9], [3.32, -7.67, 17.95], [1.66, -10.55, 17.95], [3.32, -7.67, 19.9], [0.0, 0.0, 19.9], [1.66, -10.55, 19.9], [1.66, -8.63, 19.9], [3.34, -7.64, 21.84], [1.61, -10.51, 21.83], [4.94, -8.64, 22.85], [1.72, -8.61, 22.98], [1.63, -6.7, 23.87], [-0.04, -9.59, 24.04], [2.4, -8.31, 26.64], [0.02, -9.83, 25.84], [-0.05, -1.1, 37.46], [0.78, -2.54, 36.35], [-0.05, -1.1, 34.8], [0.78, -2.54, 33.45], [-0.06, -1.1, 32.05], [0.8, -2.58, 30.56], [-0.05, -1.14, 29.28], [0.75, -2.48, 27.08], [-0.05, -9.73, 37.46], [-4.2, -2.54, 36.35], [-0.05, -9.73, 34.8], [-4.2, -2.54, 33.45], [-0.04, -9.72, 32.0], [-4.22, -2.55, 30.6], [-0.09, -9.76, 29.13], [-4.21, -2.65, 27.79], [-2.54, -2.54, 37.46], [-1.71, -3.98, 36.35], [-2.54, -2.54, 34.8], [-1.71, -3.98, 33.45], [-2.55, -2.54, 32.02], [-1.72, -4.02, 30.63], [-2.55, -2.61, 29.18], [-1.69, -3.97, 27.74], [2.44, -8.29, 37.46], [-1.71, -1.1, 36.35], [2.44, -8.3, 34.8], [-1.71, -1.1, 33.45], [2.43, -8.3, 32.04], [-1.7, -1.13, 30.61], [2.48, -8.31, 29.29], [-1.71, -1.13, 27.85], [2.44, -5.42, 37.46], [3.27, -6.86, 36.35], [2.44, -5.42, 34.8], [3.27, -6.86, 33.45], [2.44, -5.42, 32.03], [3.3, -6.87, 30.58], [2.44, -5.41, 29.23], [3.22, -6.87, 27.78], [-2.54, -5.42, 37.46], [-1.71, -6.86, 36.35], [-2.54, -5.42, 34.8], [-1.71, -6.86, 33.45], [-2.55, -5.44, 32.04], [-1.71, -6.85, 30.61], [-2.52, -5.45, 29.28], [-1.77, -6.85, 27.81], [-0.05, -6.85, 37.46], [0.78, -8.3, 36.35], [-0.05, -6.86, 34.8], [0.78, -8.3, 33.45], [-0.04, -6.88, 32.0], [0.79, -8.32, 30.57], [-0.09, -6.83, 29.15], [0.77, -8.31, 27.85], [-0.05, -3.98, 37.46], [0.78, -5.42, 36.35], [-0.05, -3.98, 34.8], [0.78, -5.42, 33.45], [-0.05, -3.99, 32.05], [0.76, -5.42, 30.59], [-0.08, -4.0, 29.3], [0.72, -5.34, 27.79]], "largest_force_eV_per_A": 0.057}, "notes_on_the_results": {"warnings": ["InGaO₃'s bare levels, and so the dipole, are those of its partly filled plane, and may be far from a real surface's. So may the line-up, where the crystals hardly bond.", "The Fermi level has reached r²SCAN's own conduction band, whose carriers hold it back, so the barriers are less sure. The edges are read just behind the relaxed atoms.", "The joined cell has rearranged, moving an atom of O in InGaO₃ by 2.7 Å, and another search could end elsewhere.", "The crystals have begun to react or mix, and the values include that. These atoms have lost at least half of their shortest bonds to their own crystal, and are bonded to the other: 3 O of InGaO₃ (from Ga to W) and 2 Ga of InGaO₃ (from O to W)."]}, "run_times": ["structure search with the learned potential PET-MAD and D3 (154 atoms): 410 s on 16 vCPUs (Intel Xeon).", "r²SCAN+rVV10 potentials and edges of a bulk crystal in our DFT code (10 atoms): 6 s on 16 vCPUs (AMD EPYC).", "HSE06 band edges of a bulk crystal in our DFT code (10 atoms): 8 s on 16 vCPUs (AMD EPYC).", "r²SCAN+rVV10 relaxation of a slab in our DFT code, 3 runs (64 to 154 atoms): 66 to 757 s each on 16 vCPUs (Intel Xeon).", "r²SCAN+rVV10 single point of a slab in our DFT code, 3 runs (64 to 154 atoms): 53 to 354 s each on 16 vCPUs (Intel Xeon)."]}